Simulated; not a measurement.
{"formula": "NpOAt", "space_group": "P4/nmm", "property": "orbital make-up of the electronic states", "method": {"name": "r²SCAN+rVV10, with Löwdin's projections of the states", "program": "our DFT code", "known_error": "In our tests on 61 crystals, our DFT code and VASP agreed within 0.05 eV on a centre and 1 point on a share nine times in ten, but another choice of orbitals often changes a share by 10 to 60% of itself, and typically moves a centre by 0.1 eV, or by 0.3 for an early metal's d and 0.7 for a metal's p."}, "notes": ["Our DFT code projects the states on free atoms' orbitals, made orthogonal by Löwdin's method, and our own script averages over energy, so counts and shares are approximate.", "A shell's centre is the mean energy of the middle 80% of its filled states, over all its element's atoms, and its marks are the means around their 10% and 90% points. Its count includes its share of the bonds, so a formally empty shell has one too.", "What a shell has below the lowest energy that is counted, as in the 2s bands of N, O and F, is left out, so its count can be short.", "Energies are from the valence-band top, and states are counted down to −12 eV. A shell may have gaps between its marks, so its centre is a mean and needn't be a level. Weight in a distant band can pull a mark far out, and the centre too.", "In reality the 5f states of Np are much changed by spin–orbit coupling and by correlation, which are left out, so their figures are only a rough guide.", "The shares of the highest filled and the lowest empty state are means over any states that are degenerate with them. Those within 0.3 eV can differ, since a flatter band nearby can outweigh that state.", "The rest of the states lies in shells that aren't named, such as most elements' outer s, or in no orbital, as between the atoms. Most metals' empty p shells aren't projected on, so their neighbours' counts and shares take in part of that weight.", "The d shell of Np is wide enough to take in part of the neighbours' states, so its weight in the filled states can be too high.", "These states are calculated without spin–orbit coupling, which would split At 6p.", "The remaining notes are on the crystal's structure and ground state.", "Nearly all the compounds of At from which the hull is built are copies of like elements' compounds, so a missing competing phase is likelier than usual.", "Spin–orbit coupling, left out unless a result names it, is strong in At. In our r²SCAN tests it raised four astatides' formation energies by 0.2 eV per At atom, lowered KAtF₄'s by as much, and narrowed the astatides' gaps by up to 0.9 eV.", "A partly filled 5f shell has several states in r²SCAN, and a calculation can end in one that is up to 0.1 eV per atom above the lowest, with another gap and another ranking of the magnetic orders.", "The ground state's moments on neptunium are the spins alone, without the orbital moments that spin–orbit coupling brings. The real moments on neptunium, and their order, may be quite different, or they may vanish.", "r²SCAN puts the filled 5f levels of neptunium too high and the empty ones too low, so the real gap may be much wider than r²SCAN's.", "With spin–orbit coupling a gap in r²SCAN+rVV10 is usually too narrow, so it needn't be nearer the real one than the gap without.", "r²SCAN+rVV10 can choose the wrong magnetic order, or give one to a crystal that really has none."], "caution": "The crystal's structure or ground state is in some doubt; see the notes after the results.", "structure": {"origin_choice": 2, "cell": {"a": 4.12, "c": 9.238}, "sites": [["Np", "2c", 0.25, 0.25, 0.1194], ["O", "2a", 0.75, 0.25, 0], ["At", "2c", 0.25, 0.25, 0.6729]], "relaxed_in": "r²SCAN+rVV10", "starting_structure": "a guess, made by putting other elements into another crystal's structure, with its cell estimated from like compounds, by learned potentials and a fit to DFT's volumes"}, "values": {"filled_shells": {"Np 6d": {"electrons_per_atom": 1.4, "centre_eV": -4.82, "lower_mark_eV": -6.1, "upper_mark_eV": -1.9}, "Np 5f": {"electrons_per_atom": 4.2, "centre_eV": -0.39, "lower_mark_eV": -2.5, "upper_mark_eV": -0.1}, "O 2p": {"electrons_per_atom": 4.7, "centre_eV": -5.24, "lower_mark_eV": -6.1, "upper_mark_eV": -3.8}, "At 6p": {"electrons_per_atom": 5.2, "centre_eV": -3.19, "lower_mark_eV": -4.5, "upper_mark_eV": -2.2}}, "shares_within_0.3_eV_of_the_valence_band_top_percent": {"Np 5f": 90, "O 2p": 4, "Np 6d": 4, "At 6p": 2, "the rest": 1}, "shares_within_0.3_eV_of_the_conduction_band_bottom_percent": {"Np 5f": 88, "Np 6d": 7, "At 6p": 1, "O 2p": 1, "the rest": 2}, "shares_of_the_highest_filled_state_percent": {"Np 5f": 87, "O 2p": 5, "Np 6d": 4, "At 6p": 3, "the rest": 1}, "shares_of_the_lowest_empty_state_percent": {"Np 5f": 88, "Np 6d": 10, "O 2p": 1, "the rest": 1}}, "ground_state": {"method": "r²SCAN+rVV10", "program": "our DFT code", "energy_above_hull_meV_per_atom": 0, "magnetic_order": "antiferromagnetic", "kind_of_order_is_decided_in_this_method": false}, "notes_on_the_results": {"notes": ["The remaining notes are on the crystal's structure and ground state.", "The magnetic order is undecided, since the states that were compared may fill their orbitals differently.", "Relaxing the crystal in its magnetic order failed or led to another order, so its structure is not its own minimum.", "An earlier run with moments ended about 12 meV per atom below the ground state that is given, in a state of the electrons that the final runs didn't find again. So the crystal's energy is probably too high by about that, and the differences between its magnetic orders are in doubt."]}, "run_times": {"this_property": ["Our DFT code, r²SCAN+rVV10 single point with density of states (12 atoms, 54 k-points, 588-point k-mesh for the density of states, spin-polarised): 94 s on 16 vCPUs (Intel Xeon)."]}}